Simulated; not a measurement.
{"formula": "Ca11AlAs9", "space_group": "Iba2", "property": "orbital make-up of the electronic states", "method": {"name": "r²SCAN, with Löwdin's projections of the states", "program": "our DFT code", "known_error": "In our tests on 61 crystals, our DFT code and VASP agreed within 0.05 eV on a centre and 1 point on a share nine times in ten, but another choice of orbitals often changes a share by 10 to 60% of itself, and typically moves a centre by 0.1 eV, or by 0.3 for an early metal's d and 0.7 for a metal's p."}, "notes": ["Our DFT code projects the states on free atoms' orbitals, made orthogonal by Löwdin's method, and our own script averages over energy, so counts and shares are approximate.", "A shell's centre is the mean energy of the middle 80% of its filled states, over all its element's atoms, and its marks are the means around their 10% and 90% points. Its count includes its share of the bonds, so a formally empty shell has one too.", "Energies are from the valence-band top, and states are counted down to −17 eV. A shell may have gaps between its marks, so its centre is a mean and needn't be a level. Weight in a distant band can pull a mark far out, and the centre too.", "The shares of the highest filled and the lowest empty state are means over any states that are degenerate with them. Those within 0.3 eV can differ, since a flatter band nearby can outweigh that state.", "The rest of the states lies in shells that aren't named, such as most elements' outer s, or in no orbital, as between the atoms. Most metals' empty p shells aren't projected on, so their neighbours' counts and shares take in part of that weight.", "The empty d shell of Ca is projected on for the shares, and not for the counts.", "The d shell of Ca is wide enough to take in part of the neighbours' states, so its weight in the filled states can be too high.", "The remaining notes are on the crystal's structure and ground state.", "The gap in r²SCAN is typically 20 to 30% too narrow, by our tests."], "values": {"filled_shells": {"Al 3p": {"electrons_per_atom": 2.0, "centre_eV": null, "lower_mark_eV": null, "upper_mark_eV": -1.4}, "As 4s": {"electrons_per_atom": 1.7, "centre_eV": -9.82, "lower_mark_eV": -11.1, "upper_mark_eV": -7.5}, "As 4p": {"electrons_per_atom": 4.7, "centre_eV": -1.71, "lower_mark_eV": -3.4, "upper_mark_eV": -0.6}}, "shares_within_0.3_eV_of_the_valence_band_top_percent": {"As 4p": 80, "Ca 3d": 15, "Al 3p": 1, "As 4s": 1, "the rest": 3}, "shares_within_0.3_eV_of_the_conduction_band_bottom_percent": {"Ca 3d": 66, "As 4p": 11, "Al 3p": 5, "As 4s": 2, "the rest": 15}, "shares_of_the_highest_filled_state_percent": {"As 4p": 86, "Ca 3d": 9, "Al 3p": 1, "the rest": 3}, "shares_of_the_lowest_empty_state_percent": {"Ca 3d": 61, "As 4p": 15, "Al 3p": 5, "As 4s": 2, "the rest": 16}}, "structure": {"cell": {"a": 11.09, "b": 11.91, "c": 15.69}, "sites": [["Ca", "4a", 0, 0, 0], ["Ca", "8c", 0.0789, 0.2767, 0.0235], ["Ca", "8c", 0.0949, 0.2742, 0.3411], ["Ca", "8c", 0.1564, 0.1805, 0.6807], ["Ca", "8c", 0.1812, 0.4482, 0.5554], ["Ca", "8c", 0.1835, 0.4477, 0.8109], ["Al", "4a", 0, 0, 0.2815], ["As", "4b", 0, 0.5, 0.4318], ["As", "8c", 0.0327, 0.3994, 0.1848], ["As", "8c", 0.1298, 0.1145, 0.1815], ["As", "8c", 0.1377, 0.1322, 0.8651], ["As", "8c", 0.1718, 0.1788, 0.5018]], "relaxed_in": "r²SCAN", "starting_structure": "a guess, made by putting other elements into another crystal's structure, and relaxing or resizing it with learned potentials"}, "ground_state": {"method": "r²SCAN", "program": "our DFT code", "energy_above_hull_meV_per_atom": 0, "magnetic_order": "none"}, "notes_on_the_results": {"notes": ["Part of Al 3p lies far down, among the s bands, which pull its lower mark down to −10.1 eV, and can pull its centre too, which comes out at −4.79 eV, so neither is given as a value."]}, "run_times": {"this_property": ["Our DFT code, r²SCAN single point with density of states, 2 runs (42 atoms, 3×3×3 k-mesh, 6×6×6 k-mesh for the density of states): 8.3 to 9.3 min each on 16 vCPUs (Intel Xeon).", "Of these, the runs added for the analysis of the shells (methods run: r²SCAN) used 2.2 vCPU-hours.", "Of these, the runs added for the analysis of the band edges (methods run: r²SCAN) used 2.5 vCPU-hours.", "A calculation may also rest on runs that weren't added for it."]}}